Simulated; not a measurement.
{"formula": "RaGdB12", "space_group": "P4/mmm", "property": "plasma frequency and Fermi velocity", "method": {"name": "r²SCAN", "program": "The DFT code and BoltzTraP2 26.3.1", "known_error": "In our tests on 28 metals, its plasma frequencies missed the measured ones by 13% in the median and were mostly too high, most of all in the magnets Fe and FeSn, at 1.7 and 2.6 times the measured."}, "notes": ["BoltzTraP2 interpolated the bands from 312 irreducible k-points. The sums over the Fermi surface are at 300 K, without spin–orbit coupling, averaged over magnetic domains. The plasma frequency is Drude's, unscreened. All electrons are taken to have one mean free path λ, which isn't calculated. Correlations that make electrons heavier are left out.", "These are the figures of the magnetic order that is given, and can change much with that order.", "The remaining notes are on the crystal's structure and ground state.", "Nearly all the compounds of Ra from which the hull is built are copies of like elements' compounds, so a missing competing phase is likelier than usual.", "r²SCAN can choose the wrong magnetic order in a metal."], "structure": {"cell": {"a": 4.2, "c": 8.427}, "sites": [["Ra", "1a", 0, 0, 0], ["Gd", "1b", 0, 0, 0.5], ["B", "2h", 0.5, 0.5, 0.1066], ["B", "2h", 0.5, 0.5, 0.4028], ["B", "8t", 0.2021, 0.5, 0.2581]], "relaxed_in": "r²SCAN", "starting_structure": "a guess, made by putting other elements into another crystal's structure, with its cell estimated from like compounds, by learned potentials and a fit to DFT's volumes"}, "values": {"plasma_frequency_eV": 3.26, "rms_fermi_velocity_1e5_m_per_s": 7.14, "resistivity_times_mean_free_path_1e-16_ohm_m2": 34.2, "lowest_plasma_frequency_eV": 2.4, "highest_plasma_frequency_eV": 3.62, "resistivity_times_mean_free_path_along_best_axis_1e-16_ohm_m2": 27.8, "resistivity_times_mean_free_path_along_worst_axis_1e-16_ohm_m2": 63.0}, "ground_state": {"method": "r²SCAN", "program": "dft", "energy_above_hull_meV_per_atom": 2, "magnetic_order": "antiferromagnetic"}, "notes_on_the_results": {"notes": ["The plasma frequency is 3.62 eV in the ab plane and 2.40 along c, with a root mean square of 3.26. On their own k-mesh, these sums have 0.085 states per eV and atom at the Fermi level.", "The resistivity times λ is 27.8 × 10⁻¹⁶ Ω m² in the ab plane and 63.0 along c, with a harmonic mean of 34.2."]}, "run_times": {"this_property": ["r²SCAN single point with band energies, 5 runs (28 atoms, 288 k-points, spin-polarised): from 42 s (bands at 56 k-points) to 4.7 min (bands at 320 k-points) on 16 vCPUs (Intel Xeon), summing to 9.4 min.", "BoltzTraP2, band interpolation and Boltzmann transport, 3 runs (28 atoms, 8 bands): from 5 s (312 irreducible k-points) to 6 s (129 irreducible k-points) on 4 vCPUs (AMD EPYC), summing to 17 s.", "Together these used 2.5 vCPU-hours."]}}